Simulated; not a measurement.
{"series": "Paramagnetic pairs with Li on a site of Mg in rock-salt MgO, at the charge 0", "what_changes": "its partner (a small v is a vacancy)", "about": "These values are gathered from the members' own records, and the series may have further members that aren't given here. A pair of members is compared in the methods that have both. The methods disagree on it if two put it in opposite orders, each by more than any stated margin, and it's otherwise too close to tell if one is within that margin. Signs are counted likewise. A percentage is null where the mean size is within the margin. Agreement between methods doesn't show that they're right.", "quantities": [{"quantity": "the principal hyperfine coupling of ²⁵Mg, for the shell and along the axis where it's largest in HSE06, in MHz", "methods_and_checks": ["These are calculated by DFT in VASP, in HSE06, a dielectric-dependent PBE0, r²SCAN and PBEsol, all at HSE06's static structure, with no spin–orbit coupling. Even in the hybrids, a small isotropic part can be off by tens of per cent or more for that reason, as each record's tests on radicals show. Each cell has one k-point. For the same spin density a coupling goes as 1/S. Against measured couplings, HSE06's median error in size was 7% for nuclei other than transition-metal guests' own, which passed our check, and 39% for those, which missed it: d³ and d⁵ ions were too small, and the d⁷ and d⁸ ions of Co, Ni and Cu too large."], "members": [{"member": "Li_Mg, S = 1", "HSE06": 2.41, "DD-PBE0": 2.35, "r²SCAN": 1.86}, {"member": "N_O, S = 1", "HSE06": 2.18, "DD-PBE0": 2.06, "r²SCAN": 2.29, "PBEsol": 2.06}, {"member": "Na_Mg, S = 1", "HSE06": 2.95, "DD-PBE0": 2.92, "r²SCAN": 2.28, "PBEsol": 1.59}, {"member": "Ti_Mg, S = 1/2", "note": "the PAW file's error in its metal's a is large", "HSE06": -0.82, "DD-PBE0": -0.7, "r²SCAN": -0.88, "PBEsol": -1.46}, {"member": "v_Mg, S = 1/2", "HSE06": 0.76, "DD-PBE0": 0.75, "r²SCAN": 0.79, "PBEsol": 0.79}, {"member": "v_O, S = 1/2", "HSE06": -19.8, "DD-PBE0": -19.6, "r²SCAN": -19.2, "PBEsol": -20.7}]}, {"quantity": "the principal hyperfine coupling of ¹⁷O, for the shell and along the axis where it's largest in HSE06, in MHz", "methods_and_checks": ["These are calculated by DFT in VASP, in HSE06, a dielectric-dependent PBE0, r²SCAN and PBEsol, all at HSE06's static structure, with no spin–orbit coupling. Even in the hybrids, a small isotropic part can be off by tens of per cent or more for that reason, as each record's tests on radicals show. Each cell has one k-point. For the same spin density a coupling goes as 1/S. Against measured couplings, HSE06's median error in size was 7% for nuclei other than transition-metal guests' own, which passed our check, and 39% for those, which missed it: d³ and d⁵ ions were too small, and the d⁷ and d⁸ ions of Co, Ni and Cu too large."], "members": [{"member": "Li_Mg, S = 1", "HSE06": -129.0, "DD-PBE0": -141.0, "r²SCAN": -121.0}, {"member": "N_O, S = 1", "HSE06": -13.2, "DD-PBE0": -12.8, "r²SCAN": -15.6, "PBEsol": -13.4}, {"member": "Na_Mg, S = 1", "HSE06": -126.0, "DD-PBE0": -138.0, "r²SCAN": -114.0, "PBEsol": -62.1}, {"member": "Ti_Mg, S = 1/2", "note": "the PAW file's error in its metal's a is large", "HSE06": -8.07, "DD-PBE0": -8.16, "r²SCAN": -11.9, "PBEsol": -7.47}, {"member": "v_Mg, S = 1/2", "HSE06": -213.0, "DD-PBE0": -225.0, "r²SCAN": -225.0, "PBEsol": -166.0}, {"member": "v_O, S = 1/2", "HSE06": -24.9, "DD-PBE0": -25.1, "r²SCAN": -26.6, "PBEsol": -24.9}]}]}